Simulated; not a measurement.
{"material": "F-43m InSb(110) on Ia-3 Pr₂O₃(110)", "family": "junctions of semiconductors and insulators", "design": {"substrate": "Pr2O3 Ia-3", "film": "InSb", "fit": 1}, "method": "One abrupt interface between two stoichiometric slabs in vacuum, at 0 K, with the film strained to the substrate. Indices are on the axes of each space group's standard setting. Each crystal was relaxed beforehand in r²SCAN+rVV10 in VASP. The learned potential PET-MAD ranked its faces and endings, and with D3 chose the arrangement, and but for magnetic metals and some other magnets set the film's thinning and inner displacements and each slab's far face, which DFT holds as they are. r²SCAN+rVV10 in our DFT code (PAW, 480 eV, dipole correction) relaxed up to 6 Å on each side of the interface, and the same atoms of each slab alone, for up to three pairs of endings. The values are those of the pair with the highest work of separation less the cost of its two cuts, which is the potential's less what the bare slabs gain in DFT. Band edges are those of the unstrained bulk crystals in HSE06, plus any spin–orbit shift from r²SCAN in VASP, lined up by the atoms' potentials in each slab's middle, and followed to the interface along any field there.", "check_against_measurements": {"summary": "The valence offsets were compared with published measurements on 103 pairs, whatever face was measured, and the conduction offsets on 40, many of them derived from measured gaps. They were 0.91 and 0.93 eV off (root mean square). Half of the valence offsets were within 0.38 eV, but 19 missed by over 1 eV, and the worst by 3.9 eV. Sorted afterwards, those with a face that is said to be made neutral by a partly filled plane, or with a warning of a field, did no better than predicting no change, and those with a gap of over 6 eV were about 1.2 eV off. The work and the dipole are unchecked. About a fifth of the library was added after this comparison: most of its magnets, ordered alloys and semimetals, every crystal of over 24 atoms, and those with Pr, Nd or a noble gas.", "properties": {"valence offset": {"bar": "missed, with a mean error in a change of 0.92 eV, against a bar of 0.35 and 1.76 for predicting no change", "least_change_taken_as_resolved": "0.95 eV"}, "conduction offset": {"bar": "missed, with a mean error in a change of 0.70 eV, against a bar of 0.35 and 1.42 for predicting no change", "least_change_taken_as_resolved": "0.95 eV"}}}, "known_limit": "Our DFT code often warns that a k-mesh, which is shifted off Γ, lacks the crystal's symmetry. For 107 bulk crystals with that warning, the HSE06 gaps were within 0.1 eV of VASP's. Its effect on the slabs is untested.", "warnings": ["The 4f electrons of Pr are held in the core, as for a trivalent atom, by pslibrary's PAW files with an added f projector that was set by agreement with VASP.", "Only those faces of Pr₂O₃ that have small cells were tried, so it may have one of lower energy.", "In real Pr₂O₃, 4f levels can lie inside this gap, which may then be narrower by over 1 eV, with a higher valence edge, and neither code has them.", "Nothing tests how far the two crystals would react in time, or whether this interface could be grown. Other faces, endings or oxygen contents can give very different values."], "caution": "Some of these results are doubtful; see the notes after them.", "substrate": {"formula": "Pr2O3", "space_group": "Ia-3", "lattice_lengths_A": [11.216, 11.216, 11.216], "face": "(110)", "cells_in_the_ending": 1, "outer_planes_before_relaxing": "PrO₃, Pr₃O₂ at 0.4 Å, O at 0.6 Å, Pr₃O₃ at 2.2 Å", "on_the_relaxed_bare_face": "each element's outermost atom lies at a depth of 0.0 Å for O and 0.1 Å for Pr", "hse06_gap_eV": 5.04, "r2scan_rvv10_gap_without_spin_orbit_coupling_eV": 4.01, "spin_orbit_coupling_included": true, "bare_ionisation_energy_eV": 5.57, "bare_electron_affinity_eV": 0.52}, "film": {"formula": "InSb", "space_group": "F-43m", "lattice_lengths_A": [6.528, 6.528, 6.528], "face": "(110)", "cells_in_the_ending": 1, "outer_planes_before_relaxing": "InSb, InSb at 2.3 Å", "on_the_relaxed_bare_face": "each element's outermost atom lies at a depth of 0.0 Å for Sb and 0.8 Å for In", "note": "The lattice lengths are the unstrained crystal's, and the bare levels the strained film's.", "hse06_gap_eV": 0.09, "r2scan_rvv10_gap_without_spin_orbit_coupling_eV": 0.09, "spin_orbit_coupling_included": true, "bare_ionisation_energy_eV": 4.57, "bare_electron_affinity_eV": 4.48}, "fit": "6 cells of InSb(110) on 2 of Pr₂O₃(110), with [1-1-1] along [001], in 177.9 Å² and 320 atoms; the film is strained by −0.8% and −0.8% in the plane and +0.6% along its normal", "values": {"valence_offset_eV": 2.28, "conduction_offset_eV": -2.68, "work_of_separation_J_per_m2": 0.5, "shortest_distance_across_A": 2.11, "interface_dipole_eV": 1.28, "alignment": "straddling (type I), with the lower conduction edge in InSb and the higher valence edge in InSb"}, "standard_errors": {}, "definitions": {"valence_offset_eV": "The film's valence edge less the substrate's.", "conduction_offset_eV": "The film's conduction edge less the substrate's.", "work_of_separation_J_per_m2": "The energy to part the interface into two relaxed slabs, with the film still strained.", "shortest_distance_across_A": "The shortest distance between an atom of the substrate and one of the film.", "interface_dipole_eV": "How far joining raises the film's levels against the substrate's, from where a common vacuum level puts them."}, "search": ["the learned potential PET-MAD, with D3's dispersion, relaxed 64 placings of 2 pairs of endings, and has a work of separation of 0.57 J/m² for this one", "Pr₂O₃ ends, before relaxing and in one cell of its face, in PrO₃, Pr₃O₂ at 0.4 Å, O at 0.6 Å, Pr₃O₃ at 2.2 Å", "InSb ends, before relaxing and in one cell of its face, in InSb, InSb at 2.3 Å", "the potential has no spin, and was given La in place of Pr"], "other_endings": ["in the same DFT with Pr₂O₃ ending in Pr₃O₃, PrO₃ at 0.4 Å, PrO₃ at 2.0 Å, Pr₃O₂ at 2.3 Å, which ranks 0.03 J/m² behind: valence offset +1.97 eV, conduction offset −2.98 eV, dipole +1.17 eV and work of separation 0.47 J/m², with a bare ionisation energy of 5.37 eV for Pr₂O₃ and In–O nearest across (its joined cell's furthest atom, of In, moved 0.87 Å)"], "bonding": "shortest distance across 2.11 Å (In–O, the film's atom first); contacts within 1.17 times their covalent radii and 0.7 Å of both atoms' shortest: In–O 1.1 per nm² at 2.11–2.13 Å, Sb–Pr 4.5 per nm² at 3.31–3.84 Å, In–Pr 1.1 per nm² at 3.58–3.84 Å", "structure": {"cell_A": [[6.476, 9.158, 0.0], [-12.951, 9.158, 0.0], [0.0, 0.0, 56.0]], "symbols": "Pr O O O Pr Pr O O O Pr O Pr O O Pr Pr O O Pr O Pr O O O Pr Pr O O O Pr O Pr O O Pr Pr O O Pr O Pr O O O Pr Pr O O O Pr O Pr O O Pr Pr O O Pr O Pr O O O Pr Pr O O O Pr O Pr O O Pr Pr O O Pr O Pr O O O Pr Pr O O O Pr O Pr O O Pr Pr O O Pr O Pr O O O Pr Pr O O O Pr O Pr O O Pr Pr O O Pr O Pr O O O Pr Pr O O O Pr O Pr O O Pr Pr O O Pr O Pr O O O Pr Pr O O O Pr O Pr O O Pr Pr O O Pr O Pr O O O Pr Pr O O O Pr O Pr O O Pr Pr O O Pr O Pr O O O Pr Pr O O O Pr O Pr O O Pr Pr O O Pr O In Sb In Sb In Sb In Sb In Sb In Sb In Sb In Sb In Sb In Sb In Sb In Sb In Sb In Sb In Sb In Sb In Sb In Sb In Sb In Sb In Sb In Sb In Sb In Sb In Sb In Sb In Sb In Sb In Sb In Sb In Sb In Sb In Sb In Sb In Sb In Sb In Sb In Sb In Sb In Sb In Sb In Sb In Sb In Sb In Sb In Sb In Sb In Sb In Sb In Sb In Sb In Sb In Sb In Sb In Sb In Sb In Sb In Sb In Sb In Sb", "substrate_atoms": 200, "positions_from_the_learned_potential_A": [[1.83, 5.55, 6.87], [5.8, 8.46, 6.97], [-7.44, 10.04, 6.95], [-8.79, 14.64, 7.05], [-8.31, 12.31, 7.11], [-1.8, 7.78, 7.1], [-6.08, 12.64, 7.38], [2.13, 3.39, 7.27], [-0.45, 5.91, 7.17], [-5.16, 10.42, 7.29], [-0.82, 9.1, 8.64], [4.7, 6.98, 8.7], [2.19, 6.78, 8.79], [-0.58, 2.38, 8.94], [-4.81, 13.72, 8.93], [-8.12, 9.15, 9.0], [-5.86, 15.93, 9.02], [-8.71, 11.51, 9.25], [-11.2, 11.35, 9.26], [-5.73, 9.26, 9.28], [-1.45, 7.88, 10.83], [-5.92, 12.59, 10.87], [-8.64, 15.08, 10.86], [-0.54, 5.6, 10.97], [1.8, 5.99, 11.04], [-4.7, 10.56, 11.03], [2.2, 3.65, 11.12], [0.87, 8.29, 11.18], [-12.08, 10.05, 11.19], [-8.26, 12.73, 11.25], [4.12, 9.15, 12.73], [-5.05, 13.87, 12.81], [-2.46, 7.11, 12.83], [-8.94, 11.14, 12.95], [4.86, 6.87, 13.05], [1.62, 2.29, 13.05], [-0.78, 2.6, 13.15], [2.46, 6.63, 13.26], [1.81, 9.02, 13.29], [-7.36, 13.75, 13.36], [-4.66, 10.17, 14.79], [2.35, 3.7, 14.86], [-0.89, 5.45, 14.88], [-11.91, 10.09, 14.96], [-1.81, 7.74, 15.03], [-8.29, 12.32, 15.03], [0.53, 8.17, 15.1], [5.43, 7.85, 15.18], [-7.01, 10.32, 15.2], [1.42, 5.86, 15.27], [-7.25, 13.67, 16.7], [1.42, 2.43, 16.78], [-4.28, 11.4, 16.8], [2.71, 7.0, 16.91], [-8.09, 9.16, 17.01], [-1.62, 4.58, 17.01], [-9.18, 11.31, 17.11], [-2.19, 6.92, 17.23], [-7.9, 15.89, 17.25], [0.78, 4.65, 17.33], [-7.9, 12.45, 18.76], [0.53, 8.0, 18.83], [-11.91, 10.47, 18.85], [-7.01, 10.15, 18.93], [-4.66, 10.58, 19.0], [1.81, 6.0, 19.0], [5.43, 8.23, 19.06], [-5.59, 12.87, 19.15], [-8.83, 14.61, 19.16], [-1.81, 8.15, 19.23], [0.91, 4.58, 20.73], [-8.26, 9.33, 20.82], [-8.88, 11.76, 20.88], [-5.7, 15.71, 20.91], [-11.3, 11.46, 21.07], [-8.1, 15.99, 21.03], [2.46, 7.15, 21.09], [-4.05, 11.18, 21.22], [-1.41, 4.47, 21.2], [-10.58, 9.18, 21.25], [1.81, 5.63, 22.87], [5.55, 8.24, 22.84], [-7.45, 10.12, 22.93], [-8.69, 14.67, 22.94], [-8.28, 12.36, 23.19], [-1.75, 7.84, 23.05], [-5.9, 12.76, 23.26], [2.26, 3.25, 23.3], [-0.62, 5.73, 23.27], [-4.94, 10.44, 23.41], [-0.73, 9.33, 24.39], [4.68, 7.09, 24.8], [2.26, 6.99, 24.63], [-0.43, 2.6, 24.64], [-4.75, 13.8, 24.97], [-8.16, 9.08, 24.93], [-6.03, 15.65, 24.78], [-8.86, 11.4, 25.69], [-11.26, 11.28, 25.3], [-5.8, 9.13, 25.03], [-1.41, 14.71, 6.87], [-3.91, 8.46, 6.97], [2.27, 10.04, 6.95], [-5.55, 5.48, 7.05], [1.41, 12.31, 7.11], [-5.03, 16.94, 7.1], [-2.84, 3.48, 7.38], [-1.11, 12.55, 7.27], [-3.69, 15.07, 7.17], [4.55, 10.42, 7.29], [-10.53, 9.1, 8.64], [-5.01, 6.98, 8.7], [-7.52, 6.78, 8.79], [-3.82, 11.53, 8.94], [-1.57, 4.56, 8.93], [1.6, 9.15, 9.0], [-2.63, 6.78, 9.02], [1.0, 11.51, 9.25], [-1.49, 11.35, 9.26], [3.98, 9.26, 9.28], [-4.69, 17.04, 10.83], [-2.68, 3.44, 10.87], [-5.4, 5.92, 10.86], [-3.78, 14.76, 10.97], [-7.91, 5.99, 11.04], [-1.47, 1.41, 11.03], [-1.03, 12.81, 11.12], [-8.85, 8.29, 11.18], [-2.37, 10.05, 11.19], [-5.02, 3.57, 11.25], [-5.59, 9.15, 12.73], [-1.81, 4.72, 12.81], [-5.7, 16.26, 12.83], [0.78, 11.14, 12.95], [-4.86, 6.87, 13.05], [-1.62, 11.45, 13.05], [-4.01, 11.75, 13.15], [-7.25, 6.63, 13.26], [-7.9, 9.02, 13.29], [-4.12, 4.59, 13.36], [-1.42, 1.01, 14.79], [-0.89, 12.86, 14.86], [-4.12, 14.6, 14.88], [-2.19, 10.09, 14.96], [-5.05, 16.9, 15.03], [1.42, 12.32, 15.03], [-9.18, 8.17, 15.1], [-4.28, 7.85, 15.18], [2.71, 10.32, 15.2], [-1.81, 15.02, 15.27], [-4.01, 4.51, 16.7], [-1.81, 11.58, 16.78], [-1.05, 2.24, 16.8], [-7.01, 7.0, 16.91], [1.62, 9.16, 17.01], [-4.86, 13.74, 17.01], [0.53, 11.31, 17.11], [-5.43, 16.07, 17.23], [-4.66, 6.73, 17.25], [-2.46, 13.81, 17.33], [1.81, 12.45, 18.76], [-9.18, 8.0, 18.83], [-2.19, 10.47, 18.85], [2.71, 10.15, 18.93], [-1.42, 1.42, 19.0], [-7.9, 6.0, 19.0], [-4.28, 8.23, 19.06], [-2.35, 3.71, 19.15], [-5.59, 5.46, 19.16], [-11.53, 8.15, 19.23], [-2.41, 13.74, 20.66], [1.44, 9.29, 20.79], [0.74, 11.65, 20.71], [-2.45, 6.59, 20.93], [-1.63, 11.45, 21.0], [-4.83, 6.9, 21.07], [-7.22, 7.21, 21.07], [-0.74, 2.08, 21.18], [-4.71, 13.59, 21.26], [-0.92, 9.14, 21.29], [-7.9, 5.64, 22.76], [-4.05, 8.19, 23.0], [2.36, 10.07, 22.8], [-5.42, 5.59, 22.97], [1.46, 12.37, 22.94], [-5.05, 16.91, 23.06], [-2.67, 3.64, 23.03], [-1.0, 12.46, 23.08], [-3.77, 14.85, 23.17], [-1.77, 1.26, 23.24], [-10.53, 9.35, 24.43], [-5.17, 7.01, 24.93], [-7.55, 6.89, 24.64], [-3.56, 11.76, 24.8], [-1.66, 4.52, 24.89], [1.69, 9.25, 24.99], [-2.92, 6.4, 25.76], [1.08, 11.57, 25.01], [-1.26, 11.4, 25.11], [3.99, 9.24, 25.12], [-11.46, 9.06, 48.31], [-3.61, 15.93, 49.13], [4.2, 6.77, 46.61], [5.84, 9.06, 46.51], [-11.93, 9.06, 44.22], [-3.82, 15.92, 44.22], [4.26, 6.77, 41.9], [5.89, 9.06, 41.9], [-11.93, 9.06, 39.58], [-3.82, 15.92, 39.58], [4.26, 6.77, 37.25], [5.89, 9.06, 37.25], [-11.93, 9.06, 34.93], [-3.82, 15.92, 34.93], [4.26, 6.77, 32.61], [5.89, 9.06, 32.61], [-11.96, 9.19, 30.25], [-3.99, 15.96, 30.44], [4.73, 6.84, 28.64], [6.1, 9.08, 27.72], [-4.98, 4.48, 48.31], [2.87, 11.35, 49.13], [-2.28, 11.35, 46.61], [-0.63, 13.64, 46.51], [-5.45, 4.48, 44.22], [2.65, 11.35, 44.22], [-2.22, 11.34, 41.9], [-0.58, 13.63, 41.9], [-5.45, 4.48, 39.58], [2.65, 11.35, 39.58], [-2.22, 11.34, 37.25], [-0.58, 13.63, 37.25], [-5.45, 4.48, 34.93], [2.65, 11.35, 34.93], [-2.22, 11.34, 32.61], [-0.58, 13.63, 32.61], [-5.49, 4.52, 30.23], [2.6, 11.34, 30.29], [-1.79, 11.36, 28.71], [-0.56, 13.7, 27.77], [1.5, 4.48, 48.31], [-10.08, 11.35, 49.13], [-2.28, 2.19, 46.61], [-0.63, 4.48, 46.51], [1.02, 4.48, 44.22], [-10.3, 11.35, 44.22], [-2.22, 2.19, 41.9], [-0.58, 4.48, 41.9], [1.02, 4.48, 39.58], [-10.3, 11.35, 39.58], [-2.22, 2.19, 37.25], [-0.58, 4.48, 37.25], [1.02, 4.48, 34.93], [-10.3, 11.35, 34.93], [-2.22, 2.19, 32.61], [-0.58, 4.48, 32.61], [1.09, 4.37, 30.34], [-10.12, 11.34, 30.1], [-1.79, 2.2, 28.46], [-0.3, 4.5, 27.87], [-4.98, 9.06, 48.31], [-3.61, 6.77, 49.13], [-8.75, 6.77, 46.61], [-7.11, 9.06, 46.51], [-5.45, 9.06, 44.22], [-3.82, 6.77, 44.22], [-8.69, 6.77, 41.9], [-7.06, 9.06, 41.9], [-5.45, 9.06, 39.58], [-3.82, 6.77, 39.58], [-8.69, 6.77, 37.25], [-7.06, 9.06, 37.25], [-5.45, 9.06, 34.93], [-3.82, 6.77, 34.93], [-8.69, 6.77, 32.61], [-7.06, 9.06, 32.61], [-5.41, 8.92, 30.37], [-3.72, 6.71, 30.17], [-8.36, 6.82, 28.68], [-6.75, 8.93, 27.93], [1.5, 9.06, 48.31], [2.87, 6.77, 49.13], [-2.28, 6.77, 46.61], [-0.63, 9.06, 46.51], [1.02, 9.06, 44.22], [2.65, 6.77, 44.22], [-2.22, 6.77, 41.9], [-0.58, 9.06, 41.9], [1.02, 9.06, 39.58], [2.65, 6.77, 39.58], [-2.22, 6.77, 37.25], [-0.58, 9.06, 37.25], [1.02, 9.06, 34.93], [2.65, 6.77, 34.93], [-2.22, 6.77, 32.61], [-0.58, 9.06, 32.61], [0.92, 9.07, 30.23], [2.57, 6.78, 30.36], [-2.17, 6.73, 27.73], [-0.49, 9.05, 27.78], [-4.98, 13.64, 48.31], [-3.61, 11.35, 49.13], [-8.75, 11.35, 46.61], [-7.11, 13.64, 46.51], [-5.45, 13.63, 44.22], [-3.82, 11.35, 44.22], [-8.69, 11.34, 41.9], [-7.06, 13.63, 41.9], [-5.45, 13.63, 39.58], [-3.82, 11.35, 39.58], [-8.69, 11.34, 37.25], [-7.06, 13.63, 37.25], [-5.45, 13.63, 34.93], [-3.82, 11.35, 34.93], [-8.69, 11.34, 32.61], [-7.06, 13.63, 32.61], [-5.54, 13.63, 30.27], [-3.95, 11.32, 30.4], [-8.28, 11.38, 27.76], [-6.81, 13.76, 27.76]], "relaxed_positions_A": [[1.83, 5.55, 6.87], [5.8, 8.46, 6.97], [-7.44, 10.04, 6.95], [-8.79, 14.64, 7.05], [-8.31, 12.31, 7.11], [-1.8, 7.78, 7.1], [-6.08, 12.64, 7.38], [2.13, 3.39, 7.27], [-0.45, 5.91, 7.17], [-5.16, 10.42, 7.29], [-0.82, 9.1, 8.64], [4.7, 6.98, 8.7], [2.19, 6.78, 8.79], [-0.58, 2.38, 8.94], [-4.81, 13.72, 8.93], [-8.12, 9.15, 9.0], [-5.86, 15.93, 9.02], [-8.71, 11.51, 9.25], [-11.2, 11.35, 9.26], [-5.73, 9.26, 9.28], [-1.45, 7.88, 10.83], [-5.92, 12.59, 10.87], [-8.64, 15.08, 10.86], [-0.54, 5.6, 10.97], [1.8, 5.99, 11.04], [-4.7, 10.56, 11.03], [2.2, 3.65, 11.12], [0.87, 8.29, 11.18], [-12.08, 10.05, 11.19], [-8.26, 12.73, 11.25], [4.12, 9.15, 12.73], [-5.05, 13.87, 12.81], [-2.46, 7.11, 12.83], [-8.94, 11.14, 12.95], [4.86, 6.87, 13.05], [1.62, 2.29, 13.05], [-0.78, 2.6, 13.15], [2.46, 6.63, 13.26], [1.81, 9.02, 13.29], [-7.36, 13.75, 13.36], [-4.66, 10.17, 14.79], [2.35, 3.7, 14.86], [-0.89, 5.45, 14.88], [-11.91, 10.09, 14.96], [-1.81, 7.74, 15.03], [-8.29, 12.32, 15.03], [0.53, 8.17, 15.1], [5.43, 7.85, 15.18], [-7.01, 10.32, 15.2], [1.42, 5.86, 15.27], [-7.25, 13.67, 16.7], [1.42, 2.43, 16.78], [-4.28, 11.4, 16.8], [2.71, 7.0, 16.91], [-8.09, 9.16, 17.01], [-1.62, 4.58, 17.01], [-9.18, 11.31, 17.11], [-2.19, 6.92, 17.23], [-7.9, 15.89, 17.25], [0.78, 4.65, 17.33], [-7.9, 12.45, 18.76], [0.53, 8.0, 18.83], [-11.91, 10.47, 18.85], [-7.01, 10.15, 18.93], [-4.66, 10.58, 19.0], [1.81, 6.0, 19.0], [5.43, 8.23, 19.06], [-5.59, 12.87, 19.15], [-8.83, 14.61, 19.16], [-1.81, 8.15, 19.23], [0.89, 4.56, 20.69], [-8.29, 9.32, 20.75], [-8.91, 11.75, 20.84], [-5.71, 15.7, 20.89], [-11.34, 11.42, 21.02], [-8.1, 16.01, 20.97], [2.45, 7.17, 21.08], [-4.03, 11.18, 21.21], [-1.41, 4.44, 21.18], [-10.6, 9.17, 21.26], [1.83, 5.62, 22.79], [5.53, 8.28, 22.8], [-7.43, 10.1, 22.86], [-8.69, 14.65, 22.87], [-8.31, 12.33, 23.06], [-1.76, 7.82, 22.95], [-5.93, 12.75, 23.17], [2.24, 3.24, 23.25], [-0.6, 5.76, 23.21], [-4.97, 10.46, 23.36], [-0.77, 9.28, 24.38], [4.64, 7.11, 24.66], [2.23, 6.97, 24.57], [-0.48, 2.58, 24.67], [-4.79, 13.78, 24.86], [-8.14, 9.08, 24.81], [-6.08, 15.67, 24.79], [-8.84, 11.39, 25.65], [-11.23, 11.26, 25.18], [-5.82, 9.18, 25.04], [-1.41, 14.71, 6.87], [-3.91, 8.46, 6.97], [2.27, 10.04, 6.95], [-5.55, 5.48, 7.05], [1.41, 12.31, 7.11], [-5.03, 16.94, 7.1], [-2.84, 3.48, 7.38], [-1.11, 12.55, 7.27], [-3.69, 15.07, 7.17], [4.55, 10.42, 7.29], [-10.53, 9.1, 8.64], [-5.01, 6.98, 8.7], [-7.52, 6.78, 8.79], [-3.82, 11.53, 8.94], [-1.57, 4.56, 8.93], [1.6, 9.15, 9.0], [-2.63, 6.78, 9.02], [1.0, 11.51, 9.25], [-1.49, 11.35, 9.26], [3.98, 9.26, 9.28], [-4.69, 17.04, 10.83], [-2.68, 3.44, 10.87], [-5.4, 5.92, 10.86], [-3.78, 14.76, 10.97], [-7.91, 5.99, 11.04], [-1.47, 1.41, 11.03], [-1.03, 12.81, 11.12], [-8.85, 8.29, 11.18], [-2.37, 10.05, 11.19], [-5.02, 3.57, 11.25], [-5.59, 9.15, 12.73], [-1.81, 4.72, 12.81], [-5.7, 16.26, 12.83], [0.78, 11.14, 12.95], [-4.86, 6.87, 13.05], [-1.62, 11.45, 13.05], [-4.01, 11.75, 13.15], [-7.25, 6.63, 13.26], [-7.9, 9.02, 13.29], [-4.12, 4.59, 13.36], [-1.42, 1.01, 14.79], [-0.89, 12.86, 14.86], [-4.12, 14.6, 14.88], [-2.19, 10.09, 14.96], [-5.05, 16.9, 15.03], [1.42, 12.32, 15.03], [-9.18, 8.17, 15.1], [-4.28, 7.85, 15.18], [2.71, 10.32, 15.2], [-1.81, 15.02, 15.27], [-4.01, 4.51, 16.7], [-1.81, 11.58, 16.78], [-1.05, 2.24, 16.8], [-7.01, 7.0, 16.91], [1.62, 9.16, 17.01], [-4.86, 13.74, 17.01], [0.53, 11.31, 17.11], [-5.43, 16.07, 17.23], [-4.66, 6.73, 17.25], [-2.46, 13.81, 17.33], [1.81, 12.45, 18.76], [-9.18, 8.0, 18.83], [-2.19, 10.47, 18.85], [2.71, 10.15, 18.93], [-1.42, 1.42, 19.0], [-7.9, 6.0, 19.0], [-4.28, 8.23, 19.06], [-2.35, 3.71, 19.15], [-5.59, 5.46, 19.16], [-11.53, 8.15, 19.23], [-2.39, 13.73, 20.65], [1.43, 9.3, 20.74], [0.74, 11.67, 20.72], [-2.45, 6.57, 20.88], [-1.64, 11.45, 20.96], [-4.84, 6.88, 21.01], [-7.23, 7.21, 21.08], [-0.77, 2.06, 21.19], [-4.68, 13.58, 21.23], [-0.91, 9.15, 21.27], [-7.88, 5.61, 22.73], [-4.06, 8.19, 22.96], [2.34, 10.05, 22.79], [-5.42, 5.56, 22.92], [1.43, 12.35, 22.94], [-5.1, 16.88, 23.02], [-2.7, 3.63, 23.01], [-1.01, 12.45, 23.06], [-3.75, 14.88, 23.14], [-1.82, 1.28, 23.26], [-10.53, 9.31, 24.39], [-5.15, 7.04, 24.79], [-7.53, 6.88, 24.63], [-3.59, 11.73, 24.76], [-1.65, 4.55, 24.8], [1.67, 9.22, 24.91], [-2.99, 6.34, 25.77], [1.05, 11.55, 25.03], [-1.28, 11.34, 25.05], [3.97, 9.26, 25.17], [-11.44, 9.04, 48.24], [-3.59, 15.91, 49.06], [4.22, 6.75, 46.54], [5.86, 9.04, 46.44], [-11.91, 9.04, 44.15], [-3.81, 15.91, 44.15], [4.27, 6.75, 41.83], [5.91, 9.04, 41.83], [-11.91, 9.04, 39.51], [-3.81, 15.91, 39.51], [4.27, 6.75, 37.18], [5.91, 9.04, 37.18], [-11.91, 9.04, 34.86], [-3.81, 15.91, 34.86], [4.27, 6.75, 32.54], [5.91, 9.04, 32.54], [-11.96, 9.16, 30.14], [-3.94, 15.94, 30.33], [4.77, 6.83, 28.49], [6.18, 9.07, 27.58], [-4.96, 4.46, 48.24], [2.88, 11.33, 49.06], [-2.26, 11.33, 46.54], [-0.62, 13.62, 46.44], [-5.44, 4.46, 44.15], [2.67, 11.33, 44.15], [-2.2, 11.33, 41.83], [-0.57, 13.62, 41.83], [-5.44, 4.46, 39.51], [2.67, 11.33, 39.51], [-2.2, 11.33, 37.18], [-0.57, 13.62, 37.18], [-5.44, 4.46, 34.86], [2.67, 11.33, 34.86], [-2.2, 11.33, 32.54], [-0.57, 13.62, 32.54], [-5.46, 4.47, 30.16], [2.64, 11.31, 30.2], [-1.77, 11.34, 28.6], [-0.43, 13.65, 27.66], [1.51, 4.46, 48.24], [-10.07, 11.33, 49.06], [-2.26, 2.18, 46.54], [-0.62, 4.46, 46.44], [1.04, 4.46, 44.15], [-10.28, 11.33, 44.15], [-2.2, 2.17, 41.83], [-0.57, 4.46, 41.83], [1.04, 4.46, 39.51], [-10.28, 11.33, 39.51], [-2.2, 2.17, 37.18], [-0.57, 4.46, 37.18], [1.04, 4.46, 34.86], [-10.28, 11.33, 34.86], [-2.2, 2.17, 32.54], [-0.57, 4.46, 32.54], [1.11, 4.36, 30.25], [-10.1, 11.31, 30.03], [-1.74, 2.17, 28.32], [-0.22, 4.47, 27.78], [-4.96, 9.04, 48.24], [-3.59, 6.75, 49.06], [-8.74, 6.75, 46.54], [-7.09, 9.04, 46.44], [-5.44, 9.04, 44.15], [-3.81, 6.75, 44.15], [-8.68, 6.75, 41.83], [-7.04, 9.04, 41.83], [-5.44, 9.04, 39.51], [-3.81, 6.75, 39.51], [-8.68, 6.75, 37.18], [-7.04, 9.04, 37.18], [-5.44, 9.04, 34.86], [-3.81, 6.75, 34.86], [-8.68, 6.75, 32.54], [-7.04, 9.04, 32.54], [-5.41, 8.89, 30.28], [-3.7, 6.68, 30.1], [-8.26, 6.76, 28.59], [-6.69, 8.9, 27.82], [1.51, 9.04, 48.24], [2.88, 6.75, 49.06], [-2.26, 6.75, 46.54], [-0.62, 9.04, 46.44], [1.04, 9.04, 44.15], [2.67, 6.75, 44.15], [-2.2, 6.75, 41.83], [-0.57, 9.04, 41.83], [1.04, 9.04, 39.51], [2.67, 6.75, 39.51], [-2.2, 6.75, 37.18], [-0.57, 9.04, 37.18], [1.04, 9.04, 34.86], [2.67, 6.75, 34.86], [-2.2, 6.75, 32.54], [-0.57, 9.04, 32.54], [0.95, 9.04, 30.15], [2.62, 6.76, 30.25], [-2.13, 6.69, 27.66], [-0.46, 9.02, 27.71], [-4.96, 13.62, 48.24], [-3.59, 11.33, 49.06], [-8.74, 11.33, 46.54], [-7.09, 13.62, 46.44], [-5.44, 13.62, 44.15], [-3.81, 11.33, 44.15], [-8.68, 11.33, 41.83], [-7.04, 13.62, 41.83], [-5.44, 13.62, 39.51], [-3.81, 11.33, 39.51], [-8.68, 11.33, 37.18], [-7.04, 13.62, 37.18], [-5.44, 13.62, 34.86], [-3.81, 11.33, 34.86], [-8.68, 11.33, 32.54], [-7.04, 13.62, 32.54], [-5.5, 13.62, 30.19], [-3.92, 11.29, 30.32], [-8.24, 11.34, 27.69], [-6.76, 13.72, 27.69]], "largest_force_eV_per_A": 0.04}, "notes_on_the_results": {"warnings": ["r²SCAN inverts InSb's bands, at least with spin–orbit coupling, so its shifts are those of its p and s levels at Γ, which were told apart once beforehand. Its edges are less sure for that."]}, "run_times": ["structure search with the learned potential PET-MAD and D3 (320 atoms): 847 s on 16 vCPUs (AMD EPYC).", "r²SCAN+rVV10 potentials and edges of a bulk crystal in our DFT code, 2 runs (2 to 40 atoms): 5 to 12 s each on 16 vCPUs (AMD EPYC).", "HSE06 band edges of a bulk crystal in our DFT code (40 atoms): 119 s on 60 vCPUs (AMD EPYC).", "HSE06 band edges of a bulk crystal in our DFT code (2 atoms): 6 s on 16 vCPUs (AMD EPYC).", "r²SCAN+rVV10 relaxation of a slab in our DFT code, 4 runs (320 atoms): 1,516 to 3,850 s each on 60 vCPUs (Intel Xeon).", "r²SCAN+rVV10 single point of a slab in our DFT code, 2 runs (320 atoms): 515 to 1,231 s each on 60 vCPUs (Intel Xeon).", "r²SCAN+rVV10 relaxation of a slab in our DFT code, 3 runs (120 to 200 atoms): 268 to 988 s each on 16 vCPUs (AMD EPYC, Intel Xeon).", "r²SCAN+rVV10 single point of a slab in our DFT code, 3 runs (120 to 200 atoms): 129 to 262 s each on 16 vCPUs (AMD EPYC, Intel Xeon)."]}